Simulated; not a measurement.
{"formula": "MgZrZn4", "space_group": "P6/mmm", "property": "plasma frequency and Fermi velocity", "method": {"name": "r²SCAN", "program": "The DFT code and BoltzTraP2 26.3.1", "known_error": "In our tests on 28 metals, its plasma frequencies missed the measured ones by 13% in the median and were mostly too high, most of all in the magnets Fe and FeSn, at 1.7 and 2.6 times the measured."}, "notes": ["BoltzTraP2 interpolated the bands from 162 irreducible k-points. The sums over the Fermi surface are at 300 K, without spin–orbit coupling. The plasma frequency is Drude's, unscreened. All electrons are taken to have one mean free path λ, which isn't calculated. Correlations that make electrons heavier are left out."], "values": {"plasma_frequency_eV": 5.26, "rms_fermi_velocity_1e5_m_per_s": 7.62, "resistivity_times_mean_free_path_1e-16_ohm_m2": 14.0, "lowest_plasma_frequency_eV": 4.99, "highest_plasma_frequency_eV": 5.78, "resistivity_times_mean_free_path_along_best_axis_1e-16_ohm_m2": 12.0, "resistivity_times_mean_free_path_along_worst_axis_1e-16_ohm_m2": 15.3}, "structure": {"cell": {"a": 4.32, "c": 6.224}, "sites": [["Mg", "1a", 0, 0, 0], ["Zr", "1b", 0, 0, 0.5], ["Zn", "4h", "1/3", "2/3", 0.2644]], "relaxed_in": "r²SCAN", "starting_structure": "a guess, made by putting other elements into another crystal's structure, and relaxing or resizing it with learned potentials"}, "ground_state": {"method": "r²SCAN", "program": "dft", "energy_above_hull_meV_per_atom": 0, "magnetic_order": "none"}, "notes_on_the_results": {"notes": ["The plasma frequency is 4.99 eV in the ab plane and 5.78 along c, with a root mean square of 5.26. On their own k-mesh, these sums have 0.31 states per eV and atom at the Fermi level.", "The resistivity times λ is 15.3 × 10⁻¹⁶ Ω m² in the ab plane and 12.0 along c, with a harmonic mean of 14.0."]}, "run_times": {"this_property": ["r²SCAN single point with band energies, 3 runs (6 atoms, 567 k-points): from 14 s (bands at 80 k-points) to 19 s (bands at 320 k-points) on 4 vCPUs (AMD EPYC), summing to 51 s.", "BoltzTraP2, band interpolation and Boltzmann transport, 2 runs (6 atoms, 3 bands): 8 s (80 irreducible k-points) and 8 s (162 irreducible k-points) on 4 vCPUs (Intel Xeon).", "Together these used 4.5 vCPU-minutes."]}}